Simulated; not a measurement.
{"series": "Single impacts of Cl at 25 eV on bare faces of the class: metal, along the normal, aimed at a point 0.1 Å from the highest atom of the first element in the host's formula", "what_changes": "the material or face, and with it the cell", "about": "These values are gathered from the members' own records, and the series may have further members that aren't given here. A pair of members is compared in the methods that have both. The methods disagree on it if two put it in opposite orders, each by more than any stated margin, and it's otherwise too close to tell if one is within that margin. Signs are counted likewise. A percentage is null where the mean size is within the margin. Agreement between methods doesn't show that they're right.", "quantities": [{"quantity": "the share of its energy that the projectile takes away, in %", "methods_and_checks": ["Each value is from one trajectory of a neutral atom into a slab at rest, by Born–Oppenheimer dynamics in VASP in the functional that is named. It hasn't been checked against measurements. The periodic cells are small, which can change what leaves and the damage. Such cells were tested against much larger ones with Ar, on a learned potential. Where either cell lost an atom off its top, both lost as many in about 70%. The counts of broken bonds differed by 28% of their mean. Bonds are judged by distance."], "members": [{"member": "bare Cu(111)", "note": "In r²SCAN: The Cl is reflected, but lacks 0.55 eV along the normal to get away, and so would fall back and probably bond, which wasn't followed. Nothing else leaves within 529 fs. No bond is left broken or new. Its own record lists a doubt.", "r²SCAN": 0.0}, {"member": "bare Mo(110)", "note": "In r²SCAN: The Cl is reflected, and keeps 4.90 eV (19.6% of its energy). Nothing else leaves within 376 fs. No bond is left broken or new.", "r²SCAN": 19.6}, {"member": "bare Ru(0001)", "note": "In r²SCAN: The Cl is reflected, and keeps 5.48 eV (21.9% of its energy). Nothing else leaves within 704 fs. No bond is left broken or new. Its own record lists a doubt.", "r²SCAN": 21.9}, {"member": "bare W(110)", "note": "In r²SCAN: The Cl is reflected, and keeps 12.42 eV (49.7% of its energy). Nothing else leaves within 312 fs. No bond is left broken or new.", "r²SCAN": 49.7}]}, {"quantity": "the projectile's greatest depth beneath the host's highest atom, in Å", "methods_and_checks": ["Each value is from one trajectory of a neutral atom into a slab at rest, by Born–Oppenheimer dynamics in VASP in the functional that is named. It hasn't been checked against measurements."], "members": [{"member": "bare Cu(111)", "note": "Its own record lists a doubt.", "r²SCAN": -1.19}, {"member": "bare Mo(110)", "r²SCAN": -1.34}, {"member": "bare Ru(0001)", "note": "Its own record lists a doubt.", "r²SCAN": -1.3}, {"member": "bare W(110)", "r²SCAN": -1.39}]}, {"quantity": "the greatest kinetic energy of any of the slab's atoms, in eV", "methods_and_checks": ["Each value is from one trajectory of a neutral atom into a slab at rest, by Born–Oppenheimer dynamics in VASP in the functional that is named. It hasn't been checked against measurements."], "members": [{"member": "bare Cu(111)", "note": "Its own record lists a doubt.", "r²SCAN": 22.48}, {"member": "bare Mo(110)", "r²SCAN": 18.45}, {"member": "bare Ru(0001)", "note": "Its own record lists a doubt.", "r²SCAN": 17.82}, {"member": "bare W(110)", "r²SCAN": 12.0}]}, {"quantity": "the potential energy at the step with the greatest force on the projectile, in eV", "methods_and_checks": ["Single points in VASP on structures from one r²SCAN trajectory for each member, counted from the slab at rest and the projectile far away. All the methods share those structures, and what an impact leaves is partly chance, so their agreement doesn't make a jump between members a trend. No such energy has been checked against a measurement."], "members": [{"member": "bare Cu(111)", "note": "Its own record lists a doubt.", "r²SCAN": 15.81, "r²SCAN+rVV10": 15.61, "PBEsol": 15.18, "RPBE": 16.79}, {"member": "bare Mo(110)", "r²SCAN": 18.47, "r²SCAN+rVV10": 18.28, "PBEsol": 17.59, "RPBE": 19.06}, {"member": "bare Ru(0001)", "note": "Its own record lists a doubt.", "r²SCAN": 18.45, "r²SCAN+rVV10": 18.23, "PBEsol": 17.69, "RPBE": 19.25}, {"member": "bare W(110)", "r²SCAN": 21.59, "r²SCAN+rVV10": 21.39, "PBEsol": 20.79, "RPBE": 22.4}], "agreement": {"margin": 0.2, "all methods": {"on_each_member's_sign": {"agree": 4, "disagree": 0}, "on_each_pair's_order": {"agree": 5, "disagree": 0, "too_close_to_tell": 1}}, "r²SCAN+rVV10 against r²SCAN": {"on_each_member's_sign": {"agree": 4, "disagree": 0}, "on_each_pair's_order": {"agree": 5, "disagree": 0, "too_close_to_tell": 1}, "mean_difference": -0.202, "mean_absolute_difference_as_percent_of_the_mean_size": 1.1, "mean_absolute_difference_in_changes_between_members_as_percent_of_their_mean_size": 0.5}, "PBEsol against r²SCAN": {"on_each_member's_sign": {"agree": 4, "disagree": 0}, "on_each_pair's_order": {"agree": 5, "disagree": 0, "too_close_to_tell": 1}, "mean_difference": -0.767, "mean_absolute_difference_as_percent_of_the_mean_size": 4.1, "mean_absolute_difference_in_changes_between_members_as_percent_of_their_mean_size": 4.6}, "RPBE against r²SCAN": {"on_each_member's_sign": {"agree": 4, "disagree": 0}, "on_each_pair's_order": {"agree": 5, "disagree": 0, "too_close_to_tell": 1}, "mean_difference": 0.795, "mean_absolute_difference_as_percent_of_the_mean_size": 4.3, "mean_absolute_difference_in_changes_between_members_as_percent_of_their_mean_size": 6.8}}}]}